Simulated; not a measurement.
{"film": "amorphous In–Al oxide (In:Al = 2:1)", "defect": "an oxygen vacancy", "series": "Oxygen vacancies in amorphous In–Al oxide (In:Al = 2:1), from site to site", "method": "Plane-wave PAW DFT in our DFT code, at the one k-point (¼, ¼, ¼) and at the film's own fixed lattice. r²SCAN found the structures, with the middle of a smooth cutoff at 330 eV in the searches and then at 540 eV. HSE06, DD-PBE0 and HISS are single points at those structures, at 510 eV. DD-PBE0 has 1/ε∞ = 0.284 of exact exchange, by the film's calculated ε∞, and HISS is a double range-separated hybrid. An even number of electrons was relaxed without spin, and then tested for a lower magnetic state in r²SCAN, but in the hybrids only at saddles with a narrow gap. \"HSE06, relaxed\" is no single point, but has each structure converged again in HSE06. At each charge DFT relaxed starting structures about the site, and for a full shell that stayed there a learned potential proposed more. The lowest form at the site was taken, which needn't be the lowest in the cell. Where hops were searched, it then settled, step by step, into any lower minimum that it reaches with its electrons kept, either over less than 0.2 eV or, if that minimum is no hop away, by a way no higher than its lowest hop. Values are for the settled form unless they say otherwise. A vacancy lies at that O site of the perfect film which is left over when all O are matched to those by the least movement, so it can move while trapped electrons stay on some of the same metals. An ionised one often settles at another site, and its main level then includes that move. Annealing, which wasn't done, would let an ionised one find lower sites and the glass close up further about it, and so raise its levels. Where no other start held two electrons, some moved metals or an O by 1 to 3 Å to make room for them, and how fast such a form arises is unknown. A hop moves an O or H by over 1.5 Å to another site, or changes what an H is bonded to. It keeps any trapped electrons at every minimum and saddle on its way, and in r²SCAN has a barrier back of at least 0.15 eV. Its barrier is r²SCAN's highest saddle over the start, with no zero-point energy or correction for images. Where it has several, those within 0.1 eV of that one were tested too, and some lower ones, as where its prefactor is large. Its rate adds the waiting time over any of them that lengthens the wait by a quarter or more in some method. An untested one may still be the slowest. A rate is along that one way, and counts no time in any minimum but the start. A hop's end may fall further. A single hop may be undone, so these aren't the activation energies of diffusion. Climbing-image nudged elastic bands (NEBs) ran towards the likeliest neighbouring minima. A saddle was sought at each hump, and any that converged was relaxed down both sides, until saddles, or NEBs with no hump, joined the two ends, or a few rounds had run. The lowest hops found are given, with each sort of end in turn. Rates are from harmonic transition-state theory with quantum modes and no thermal expansion, times Skodje and Truhlar's tunnelling factor for a parabolic barrier. A prefactor is one saddle's rate divided by exp(−barrier/kT), so it includes the zero-point energy, which the barrier leaves out. Every method's rate has r²SCAN's prefactor, in which any other mode within 15 cm⁻¹ of zero counts as 15. The modes are the whole cell's, at the lower cutoff. Structures and charges are r²SCAN's. A metal counts as bonded to O and to H within 2.65 and 2.45 Å for In and 2.35 and 2.2 Å for Al. A bond to O is broken or made if it passes that by 0.15 Å on both sides. Coordinates are in Å from the O, the vacant site, the H or the middle of two H.", "film's_making": "The film is modelled by 6 cubic and periodic cells of 150 atoms, with no surface and no hydrogen of their own. They're fully oxidised (In at +3, Al at +3), so no cation dopes them, and they have no carriers. A learned potential cooled each from a melt, at 30 K/ps from 1,900 to 700 K, at no pressure. Its cations began mixed at random, and cells so small can't show whether they would separate. r²SCAN relaxed the cells to zero pressure, though a cube keeps a shear stress, mostly of 1 to 2 GPa, and aged them: it put a vacancy (neutral, and +2) or a proton at each O, or a hydride beside each metal atom, relaxed, undid that and relaxed again, and kept forms that were over 0.04 eV lower with no O–O or metal–metal bond. A wider search can still find lower ones. A sputtered or ALD film isn't made so, and its structure may differ.", "known_errors": "A random sample of defects was repeated, across some tens of amorphous oxides of In or Sn with various other cations. At the same structures, 55 r²SCAN barriers differed in VASP by 0.04 eV (root mean square; 5% of their mean). Against the RPA at the same structures, 227 barriers differed by 14% of their mean in r²SCAN, 8% in HSE06, 7% in DD-PBE0 and 18% in HISS (root mean squares). On average r²SCAN's were 7% lower, and HISS's 7% higher. The following tests are of the same methods in amorphous In–Ga–Zn oxides, and not in this film. At 34 sites r²SCAN's search was repeated with twice the effort and another seed. Of their 50 lowest barriers, 37 stayed within 0.05 eV. The rest moved by a median of 24%, and three several-fold, mostly as the defect began in another form. At the full cutoff and with opposite finite differences, 12 hops' r²SCAN prefactors moved by 0.08 of a decade (root mean square; 20%), but the harmonic approximation itself wasn't tested. Converged again in cells eight times as large, in r²SCAN at the lower cutoff, 61 barriers moved by 0.10 eV (root mean square; 12% of their mean), and most where the defect rearranges the film widely. Nine more had saddles whose filled level lay over r²SCAN's conduction edge or within 0.3 eV of it, and at least four of those ionised. Even with their electrons kept at the defect, the nine fell by 25% on average (17% in HSE06 at those structures), and two by over 75%. ", "lab_check": "Nothing that this method gives for defects in this film has been checked against measurements. Against six measured amorphous oxides with Sn or Mg, HSE06's gaps were on average 31% too narrow, and HISS's and DD-PBE0's 12 and 15% off (root mean squares). What follows is of the same method in oxides of In, Ga and Zn alone. We found no measured barrier or rate that is known to be this defect's, so these values are unchecked. Models of films' anneals and transistors' drift that were built on like calculations have missed their tests against measurements.", "cell": {"atoms": "In40 Al20 O90", "side_Å": 12.43, "film's_density_g/cm³": 5.73}, "site": "cell 3, site 60 (In4), an O that was chosen at random, apart from its cell's others", "charges": [{"charge": "+2", "start": {"vacant_O_site_in_the_perfect_film": {"its_metals_(and_how_many_O_each_has)": "In at 2.17 Å (5 O), In at 2.18 Å (6 O), In at 2.21 Å (5 O), In at 2.25 Å (6 O)", "Bader_charge_e": -1.28, "electron's_potential_energy_over_the_mean_at_O_eV": -0.42}}, "search": "13 relaxations at neighbouring places, 23 NEBs and 25 saddles", "hops": [{"hop": "the vacancy moves", "saddles_on_the_way": 2, "at_the_highest": "a rearrangement on the way", "film's_change": {"furthest_move": "O by 2.06 Å", "move_over_0.5_Å": "3 O and 2 In", "bonds_broken": "6 In–O and 1 Al–O", "bonds_made": "3 In–O"}, "saddle": {"its_unstable_mode_moves_most": "In", "moving_O's_metals": "In at 2.04 Å (4 O), In at 2.25 Å (6 O), In at 2.32 Å (6 O)", "atoms_within_3.5_Å_of_the_moving_O_xyz": "O 0.00 0.00 0.00; In -1.53 -0.99 -0.90; In 2.03 0.14 -0.97; In -0.29 2.28 0.26; O 1.82 2.02 0.26; O -0.65 2.25 -1.98; O 1.49 0.37 2.73; In 0.74 -1.52 2.67; O 1.10 0.16 -2.98; O -2.44 2.21 0.13; Al -0.49 0.92 -3.15; O -1.36 -2.68 1.47; O -1.82 -0.21 -2.82; O 2.37 -1.73 -1.88", "imaginary_wavenumber_cm⁻¹": 79}, "end": {"metals_about_the_emptied_site": "In4"}, "end_over_the_start_eV": {"r²SCAN": 0.18, "HSE06": 0.15, "DD-PBE0": 0.14, "HISS": 0.11, "HSE06, relaxed": 0.15}, "barrier_eV": {"r²SCAN": 0.7, "HSE06": 0.76, "DD-PBE0": 0.79, "HISS": 0.88, "HSE06, relaxed": 0.75}, "barrier's_range_across_methods": {"eV": 0.18, "percent_of_their_mean": 23}, "zero-point_change_eV": -0.04, "rates": {"100 °C": {"prefactor_THz": 62.0, "log10_of_the_rate_per_second": {"r²SCAN": 4.3, "HSE06": 3.5, "DD-PBE0": 3.1, "HISS": 1.9, "HSE06, relaxed": 3.7}, "range_in_decades": 2.4}, "250 °C": {"prefactor_THz": 55.0, "log10_of_the_rate_per_second": {"r²SCAN": 7.0, "HSE06": 6.4, "DD-PBE0": 6.1, "HISS": 5.3, "HSE06, relaxed": 6.5}, "range_in_decades": 1.7}, "400 °C": {"prefactor_THz": 52.0, "log10_of_the_rate_per_second": {"r²SCAN": 8.5, "HSE06": 8.0, "DD-PBE0": 7.8, "HISS": 7.1, "HSE06, relaxed": 8.1}, "range_in_decades": 1.3}}}, {"hop": "the vacancy moves", "saddles_on_the_way": 2, "film's_change": {"furthest_move": "O by 2.91 Å", "move_over_0.5_Å": "10 O, 3 In and 1 Al", "bonds_broken": "9 In–O and 2 Al–O", "bonds_made": "8 In–O and 2 Al–O"}, "saddle": {"its_unstable_mode_moves_most": "O", "moving_O's_metals": "In at 2.01 Å (4 O), In at 2.08 Å (5 O)", "atoms_within_3.5_Å_of_the_moving_O_xyz": "O 0.00 0.00 0.00; In 1.81 0.20 -0.85; In -0.44 1.44 1.43; O -0.14 -0.17 2.82; O -2.54 0.57 1.31; O 2.88 0.22 0.92; O -2.36 -1.94 0.37; O 1.43 1.60 -2.31; O -1.12 3.01 -0.17; In -1.88 -1.25 2.32; In -0.24 -3.24 0.22; O -1.09 0.44 -3.15; In -0.18 -1.43 -3.09", "imaginary_wavenumber_cm⁻¹": 42}, "end": {"metals_about_the_emptied_site": "In3"}, "end_over_the_start_eV": {"r²SCAN": 0.09, "HSE06": 0.06, "DD-PBE0": 0.05, "HISS": 0.04, "HSE06, relaxed": 0.07}, "barrier_eV": {"r²SCAN": 1.92, "HSE06": 2.05, "DD-PBE0": 2.11, "HISS": 2.29, "HSE06, relaxed": 2.06}, "barrier's_range_across_methods": {"eV": 0.37, "percent_of_their_mean": 18}, "zero-point_change_eV": -0.08, "rates": {"100 °C": {"prefactor_THz": 1400.0, "log10_of_the_rate_per_second": {"r²SCAN": -10.8, "HSE06": -12.5, "DD-PBE0": -13.3, "HISS": -15.7, "HSE06, relaxed": -12.6}, "range_in_decades": 4.9}, "250 °C": {"prefactor_THz": 1200.0, "log10_of_the_rate_per_second": {"r²SCAN": -3.4, "HSE06": -4.7, "DD-PBE0": -5.2, "HISS": -7.0, "HSE06, relaxed": -4.7}, "range_in_decades": 3.5}, "400 °C": {"prefactor_THz": 1100.0, "log10_of_the_rate_per_second": {"r²SCAN": 0.6, "HSE06": -0.3, "DD-PBE0": -0.7, "HISS": -2.1, "HSE06, relaxed": -0.4}, "range_in_decades": 2.7}}, "notes": ["Its prefactor is unusually large, as the modes are much softer at the saddle. The harmonic rate may be too high, or another of its saddles may limit it."]}, {"hop": "the vacancy moves", "saddles_on_the_way": 3, "film's_change": {"furthest_move": "O by 3.32 Å", "move_over_0.5_Å": "8 O, 2 In and 1 Al", "bonds_broken": "9 In–O and 3 Al–O", "bonds_made": "7 In–O and 2 Al–O"}, "saddle": {"its_unstable_mode_moves_most": "O", "moving_O's_metals": "In at 2.03 Å (5 O), In at 2.12 Å (5 O), In at 2.13 Å (5 O)", "atoms_within_3.5_Å_of_the_moving_O_xyz": "O 0.00 0.00 0.00; In -0.01 1.33 1.53; In -1.73 0.62 -1.05; In 1.63 -1.06 -0.86; O -1.47 2.30 0.29; O 2.20 1.68 0.42; O 0.21 -2.61 -1.01; O -2.56 -0.67 1.20; O 1.74 0.37 -2.39; In 1.48 2.24 -1.47; O 2.93 -0.83 0.77; O -0.84 -0.65 -3.04", "imaginary_wavenumber_cm⁻¹": 55}, "end": {"metals_about_the_emptied_site": "In2Al"}, "end_over_the_start_eV": {"r²SCAN": 1.85, "HSE06": 1.86, "DD-PBE0": 1.87, "HISS": 1.96, "HSE06, relaxed": 1.84}, "barrier_eV": {"r²SCAN": 2.45, "HSE06": 2.39, "DD-PBE0": 2.38, "HISS": 2.42, "HSE06, relaxed": 2.36}, "barrier's_range_across_methods": {"eV": 0.08, "percent_of_their_mean": 3}, "zero-point_change_eV": 0.03, "rates": {"100 °C": {"prefactor_THz": 6.4, "log10_of_the_rate_per_second": {"r²SCAN": -20.2, "HSE06": -19.5, "DD-PBE0": -19.4, "HISS": -19.9, "HSE06, relaxed": -19.1}, "range_in_decades": 1.1}, "250 °C": {"prefactor_THz": 8.1, "log10_of_the_rate_per_second": {"r²SCAN": -10.7, "HSE06": -10.1, "DD-PBE0": -10.0, "HISS": -10.4, "HSE06, relaxed": -9.9}, "range_in_decades": 0.8}, "400 °C": {"prefactor_THz": 9.0, "log10_of_the_rate_per_second": {"r²SCAN": -5.4, "HSE06": -4.9, "DD-PBE0": -4.9, "HISS": -5.2, "HSE06, relaxed": -4.8}, "range_in_decades": 0.6}}}]}, {"charge": "0", "start": {"vacant_O_site_in_the_perfect_film": {"its_metals_(and_how_many_O_each_has)": "In at 2.17 Å (5 O), In at 2.18 Å (6 O), In at 2.21 Å (5 O), In at 2.25 Å (6 O)", "Bader_charge_e": -1.28, "electron's_potential_energy_over_the_mean_at_O_eV": -0.42}, "trapped_electrons": {"of_the_highest_filled_level": "In with 4 O has 28% (and gains 0.83 e), In with 4 O has 8% (and gains 0.19 e)", "closest_of_those_metals": "In–In at 3.12 Å, against 3.77 in the perfect film"}}, "search": "14 relaxations at neighbouring places, 15 NEBs and 19 saddles", "ionising": "It can give electrons to the conduction band. In r²SCAN the lowest such way found has its top 0.06 eV over the start. That is only an upper bound, and has no rate, since the band lies well over its true edge at this k-point.", "hops": "None with a converged saddle and its electrons trapped all the way was found within about 3.5 eV, which doesn't show that there is none.", "notes": ["The search went on past any minimum in which its electrons stayed on the same two metals, or in the same lone pair of a Sn, Sb or Ge, and counted that as its own site."]}], "note_on_the_runs": "A run of rough relaxations has up to four, with the time of all and the steps of the longest.", "run_times": ["rough r²SCAN relaxations of a search, in our DFT code, 8 runs (149 atoms): 58 to 418 s each on 4 vCPUs (AMD EPYC, Intel Xeon).", "rough r²SCAN bands, with their saddles and descents, in our DFT code, 38 runs (149 atoms): 301 to 2,165 s each on 4 vCPUs (AMD EPYC, Intel Xeon).", "r²SCAN saddle search and single point, in our DFT code, 4 runs (149 atoms): 245 to 326 s each on 8 vCPUs (AMD EPYC, Intel Xeon).", "single points in HSE06, DD-PBE0, HISS, with the search for lower states, in our DFT code, 6 runs (149 atoms): 463 to 711 s each on 16 vCPUs (AMD EPYC).", "HSE06 saddle search and single point, in our DFT code, 3 runs (149 atoms): 621 to 702 s each on 16 vCPUs (AMD EPYC).", "r²SCAN relaxation and single point, in our DFT code, 3 runs (149 atoms): 147 to 214 s each on 8 vCPUs (AMD EPYC).", "HSE06 relaxation and single point, in our DFT code, 3 runs (149 atoms): 274 to 726 s each on 16 vCPUs (AMD EPYC, Intel Xeon).", "the whole cell's rough r²SCAN force constants, by finite differences, in our DFT code, 4 runs (149 atoms): 130 to 154 s each on one H100."]}